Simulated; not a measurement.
{"formula": "ScAl2B28", "space_group": "P1", "property": "orbital make-up of the electronic states", "method": {"name": "r²SCAN, with Löwdin's projections of the states", "program": "our DFT code", "known_error": "In our tests on 61 crystals, our DFT code and VASP agreed within 0.05 eV on a centre and 1 point on a share nine times in ten, but another choice of orbitals often changes a share by 10 to 60% of itself, and typically moves a centre by 0.1 eV, or by 0.3 for an early metal's d and 0.7 for a metal's p."}, "notes": ["Our DFT code projects the states on free atoms' orbitals, made orthogonal by Löwdin's method, and our own script averages over energy, so counts and shares are approximate.", "A shell's centre is the mean energy of the middle 80% of its filled states, over all its element's atoms, and its marks are the means around their 10% and 90% points. Its count includes its share of the bonds, so a formally empty shell has one too.", "Energies are from the valence-band top, and states are counted down to −17 eV. A shell may have gaps between its marks, so its centre is a mean and needn't be a level. Weight in a distant band can pull a mark far out, and the centre too.", "The shares of the highest filled and the lowest empty state are means over any states that are degenerate with them. Those within 0.3 eV can differ, since a flatter band nearby can outweigh that state.", "The rest of the states lies in shells that aren't named, such as most elements' outer s, or in no orbital, as between the atoms. Most metals' empty p shells aren't projected on, so their neighbours' counts and shares take in part of that weight.", "The d shell of Sc is wide enough to take in part of the neighbours' states, so its weight in the filled states can be too high.", "The remaining notes are on the crystal's structure and ground state.", "In an intermetallic compound, boride, carbide or silicide of a transition metal, the gap in r²SCAN can be too wide as well as too narrow."], "caution": "The crystal's structure or ground state is in some doubt; see the notes after the results.", "structure": {"cell": {"a": 7.198, "b": 7.183, "c": 10.921, "alpha": 100.92, "beta": 102.98, "gamma": 111.59}, "sites": [["Sc", "1a", 0.0181, 0.0079, 0.0121], ["Sc", "1a", 0.4825, 0.8036, 0.6791], ["Al", "1a", 0.2327, 0.3963, 0.8365], ["Al", "1a", 0.5563, 0.0549, 0.5022], ["Al", "1a", 0.5136, 0.4142, 0.1023], ["Al", "1a", 0.7866, 0.4302, 0.3601], ["B", "1a", 0.0414, 0.3197, 0.3947], ["B", "1a", 0.0416, 0.1821, 0.241], ["B", "1a", 0.0478, 0.4448, 0.2651], ["B", "1a", 0.1194, 0.7719, 0.518], ["B", "1a", 0.1206, 0.0101, 0.4886], ["B", "1a", 0.125, 0.7848, 0.6849], ["B", "1a", 0.1304, 0.0337, 0.7628], ["B", "1a", 0.1336, 0.1713, 0.6393], ["B", "1a", 0.2001, 0.1768, 0.3971], ["B", "1a", 0.2014, 0.3765, 0.0225], ["B", "1a", 0.2038, 0.6029, 0.4327], ["B", "1a", 0.2093, 0.6347, 0.769], ["B", "1a", 0.2143, 0.3734, 0.1858], ["B", "1a", 0.2343, 0.802, 0.0493], ["B", "1a", 0.2749, 0.0149, 0.6488], ["B", "1a", 0.2953, 0.4386, 0.5119], ["B", "1a", 0.3, 0.1801, 0.9248], ["B", "1a", 0.3004, 0.2032, 0.2634], ["B", "1a", 0.3052, 0.4432, 0.6726], ["B", "1a", 0.3088, 0.6326, 0.2996], ["B", "1a", 0.38, 0.6509, 0.0551], ["B", "1a", 0.3805, 0.7813, 0.9311], ["B", "1a", 0.3872, 0.0292, 0.0133], ["B", "1a", 0.386, 0.0377, 0.1798], ["B", "1a", 0.3891, 0.8032, 0.2094], ["B", "1a", 0.462, 0.364, 0.4306], ["B", "1a", 0.4674, 0.6258, 0.4543], ["B", "1a", 0.4686, 0.4874, 0.3043], ["B", "1a", 0.5417, 0.19, 0.7404], ["B", "1a", 0.5444, 0.3293, 0.8952], ["B", "1a", 0.5458, 0.4498, 0.7659], ["B", "1a", 0.6218, 0.0111, 0.9883], ["B", "1a", 0.6247, 0.7768, 0.0179], ["B", "1a", 0.6262, 0.7855, 0.1856], ["B", "1a", 0.6305, 0.1659, 0.143], ["B", "1a", 0.6311, 0.033, 0.2651], ["B", "1a", 0.7024, 0.1842, 0.8966], ["B", "1a", 0.7047, 0.3797, 0.5245], ["B", "1a", 0.7097, 0.6098, 0.9352], ["B", "1a", 0.7141, 0.6397, 0.2744], ["B", "1a", 0.7166, 0.3803, 0.685], ["B", "1a", 0.7342, 0.8032, 0.5493], ["B", "1a", 0.7763, 0.0126, 0.1489], ["B", "1a", 0.7997, 0.4462, 0.0161], ["B", "1a", 0.8033, 0.1827, 0.4258], ["B", "1a", 0.806, 0.2153, 0.7633], ["B", "1a", 0.8097, 0.637, 0.8014], ["B", "1a", 0.8131, 0.4403, 0.1755], ["B", "1a", 0.8799, 0.6488, 0.5597], ["B", "1a", 0.8774, 0.7854, 0.4352], ["B", "1a", 0.8896, 0.0348, 0.513], ["B", "1a", 0.8888, 0.0458, 0.6797], ["B", "1a", 0.8877, 0.8093, 0.71], ["B", "1a", 0.9641, 0.3738, 0.932], ["B", "1a", 0.9694, 0.6314, 0.9583], ["B", "1a", 0.971, 0.4968, 0.8016]], "relaxed_in": "r²SCAN", "starting_structure": "a guess, made by putting other elements into another crystal's structure, and relaxing or resizing it with learned potentials"}, "values": {"filled_shells": {"Sc 3d": {"electrons_per_atom": 1.6, "centre_eV": -4.0, "lower_mark_eV": -9.0, "upper_mark_eV": -0.4}, "Al 3p": {"electrons_per_atom": 1.3, "centre_eV": -8.3, "lower_mark_eV": -14.0, "upper_mark_eV": -2.7}, "B 2p": {"electrons_per_atom": 2.4, "centre_eV": -5.77, "lower_mark_eV": -12.0, "upper_mark_eV": -2.1}}, "shares_within_0.3_eV_of_the_valence_band_top_percent": {"B 2p": 37, "Sc 3d": 23, "Al 3p": 10, "the rest": 30}, "shares_within_0.3_eV_of_the_conduction_band_bottom_percent": {"Sc 3d": 45, "B 2p": 38, "Al 3p": 4, "the rest": 13}, "shares_of_the_highest_filled_state_percent": {"B 2p": 36, "Sc 3d": 27, "Al 3p": 11, "the rest": 26}, "shares_of_the_lowest_empty_state_percent": {"B 2p": 45, "Sc 3d": 42, "Al 3p": 2, "the rest": 11}}, "ground_state": {"method": "r²SCAN", "program": "our DFT code", "energy_above_hull_meV_per_atom": 0, "magnetic_order": "none"}, "notes_on_the_results": {"notes": ["The remaining notes are on the crystal's structure and ground state.", "The crystal's relaxation moved far from the starting structure."]}, "run_times": {"this_property": ["Our DFT code, r²SCAN single point with density of states (62 atoms, 75 k-points, 486-point k-mesh for the density of states): 8.2 min on 16 vCPUs (AMD EPYC)."]}}